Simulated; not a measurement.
{"series": "Adsorption of the methylchlorosilanes on bare C54-TiSi₂(001)", "what_changes": "the number of Cl", "about": "These values are gathered from the members' own records, and the series may have further members that aren't given here. A pair of members is compared in the methods that have both. The methods disagree on it if two put it in opposite orders, each by more than any stated margin, and it's otherwise too close to tell if one is within that margin. Signs are counted likewise. A percentage is null where the mean size is within the margin. Agreement between methods doesn't show that they're right.", "quantities": [{"quantity": "adsorption energy, in eV", "methods_and_checks": ["Plane-wave PAW DFT, with one adsorbate in a periodic slab's cell. A learned potential proposed the poses, r²SCAN+rVV10 relaxed the best, and the other functionals took its lowest structure, which they relaxed again on metals and left as it was elsewhere, so another form may be lower in them. Each value is for the lowest structure found in which the adsorbate stays whole, counted from the clean slab and the free adsorbate, and is negative for binding. A member that reacted in every start, or in effect in its lowest structure, is missing. Reactions weren't searched for and no barrier was calculated, so a member with no remark on a lower product may be only metastable too. Members can also differ in their cell, as each one's coverage shows, and unlike surfaces in their slab's thickness and in how fully they're ended."], "members": [{"member": "SiMe4", "note": "0.6 per nm²; H partly bonded to the surface's Ti at 2.40 Å; counted from a metastable form of the clean slab; its class is unchecked against measurements", "r²SCAN+rVV10": -0.71, "rev-vdW-DF2": -0.66, "optB88-vdW": -0.73}, {"member": "SiMe3Cl", "note": "0.6 per nm²; Cl bonded to the surface's Ti at 2.66 Å; counted from a metastable form of the clean slab; the search also met a lower product of a reaction, at -1.80 eV in r²SCAN+rVV10; its class is unchecked against measurements", "r²SCAN+rVV10": -0.84, "rev-vdW-DF2": -0.8}, {"member": "SiMe2Cl2", "note": "0.6 per nm²; Cl bonded to the surface's Ti at 2.75 Å; counted from a metastable form of the clean slab; the search also met a lower product of a reaction, at -2.27 eV in r²SCAN+rVV10; its class is unchecked against measurements", "r²SCAN+rVV10": -0.9, "rev-vdW-DF2": -0.86, "optB88-vdW": -0.95}, {"member": "SiMeCl3", "note": "0.6 per nm²; Cl bonded to the surface's Ti at 2.79 Å; counted from a metastable form of the clean slab; the search also met a lower product of a reaction, at -2.55 eV in r²SCAN+rVV10; its class is unchecked against measurements", "r²SCAN+rVV10": -0.82, "rev-vdW-DF2": -0.79, "optB88-vdW": -0.87}, {"member": "SiCl4", "note": "0.6 per nm²; Cl bonded to the surface's Ti at 2.81 Å; counted from a metastable form of the clean slab; the search also met a lower product of a reaction, at -2.83 eV in r²SCAN+rVV10; its class is unchecked against measurements", "r²SCAN+rVV10": -0.73, "optB88-vdW": -0.8}], "agreement": {"margin": 0.05, "all methods": {"on_each_member's_sign": {"agree": 5, "disagree": 0}, "on_each_pair's_order": {"agree": 7, "disagree": 0, "too_close_to_tell": 2}}, "rev-vdW-DF2 against r²SCAN+rVV10": {"on_each_member's_sign": {"agree": 4, "disagree": 0}, "on_each_pair's_order": {"agree": 5, "disagree": 0, "too_close_to_tell": 1}, "mean_difference": 0.04, "mean_absolute_difference_as_percent_of_the_mean_size": 4.9, "mean_absolute_difference_in_changes_between_members_as_percent_of_their_mean_size": 10.2}, "optB88-vdW against r²SCAN+rVV10": {"on_each_member's_sign": {"agree": 4, "disagree": 0}, "on_each_pair's_order": {"agree": 5, "disagree": 0, "too_close_to_tell": 1}, "mean_difference": -0.0475, "mean_absolute_difference_as_percent_of_the_mean_size": 6.0, "mean_absolute_difference_in_changes_between_members_as_percent_of_their_mean_size": 22.7}}}]}